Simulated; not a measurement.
{"material": "I-4 Ti₃Ge(110) on Cmc2₁ Si₂N₂O(110)", "family": "metals on semiconductors and insulators", "design": {"substrate": "Si2N2O", "film": "Ti3Ge", "fit": 1}, "method": "One abrupt interface between two stoichiometric slabs in vacuum, at 0 K, with the film strained to the substrate. Indices are on the axes of each space group's standard setting. Each crystal was relaxed beforehand in r²SCAN+rVV10 in VASP. The learned potential PET-MAD ranked its faces and endings, and with D3 chose the arrangement, and but for magnetic metals and some other magnets set the film's thinning and inner displacements and each slab's far face, which DFT holds as they are. r²SCAN+rVV10 in our DFT code (PAW, 480 eV, dipole correction) relaxed up to 6 Å on each side of the interface, and the same atoms of each slab alone, for up to three pairs of endings. The values are those of the pair with the highest work of separation less the cost of its two cuts, which is the potential's less what the bare slabs gain in DFT. Band edges are those of the unstrained bulk crystals in HSE06, plus any spin–orbit shift from r²SCAN in VASP, lined up by the atoms' potentials in each slab's middle, and followed to the interface along any field there.", "check_against_measurements": {"summary": "The barriers were compared with published measurements on 249 pairs, whatever face was measured and with a pair's two barriers related by its measured gap, and were 0.45 eV off for electrons and 0.53 for holes (root mean square), with the largest misses on wide gaps. Their differences between two substrates under one metal beat predicting none, though for electrons only narrowly without the gaps of over 5 eV, but those between two metals on one substrate didn't: they were 0.44 eV off against 0.38, though 70% of those measured at 0.2 eV or more had the right sign. The works were compared with those of 62 pairs, mostly from liquid drops on ceramics or glass and then raised by 28% (the median by which the solid metals' calculated surface energies exceed their liquids' measured surface tensions), and were 0.76 J/m² too high on average, most of all on nitrides, SiC and diamond, and their differences were worse than predicting none (1.04 against 0.54 J/m²). The dipole is unchecked. Where two metals' barriers were calculated to differ by 0.65 eV or more, the measured difference was typically a third of that, so a ranking of metals is the calculation's, and may not hold in real contacts. The 25 electron barriers that were calculated at 0.6 eV or less, with 1.5 eV or more for holes, were 0.5 eV too low on average. About a fifth of the library was added after this comparison: most of its magnets, ordered alloys and semimetals, every crystal of over 24 atoms, and those with Pr, Nd or a noble gas. Eleven electron barriers with those metals, seven of them Cr's, were then 0.77 eV off, or 0.43 without Cr on BN, which was 2.2 eV too low. Three more were stopped unfinished.", "properties": {"electron barrier": {"bar": "missed, with an error in a change of substrate of 0.63 eV, against a bar of 0.40 and 1.31 for predicting no change", "least_change_taken_as_resolved": "0.65 eV"}, "hole barrier": {"bar": "missed, with an error in a change of substrate of 0.80 eV, against a bar of 0.40 and 1.71 for predicting no change", "least_change_taken_as_resolved": "0.8 eV"}}, "failed": {"a barrier's change between two metals on one substrate": "an error of 0.44 eV, against a bar of 0.40 and 0.38 for predicting no change", "work of separation": "an error in a change of 1.04 J/m², against a bar of 0.45 and 0.54 for predicting no change"}}, "known_limit": "Against measurements of liquid metals on crystals with a gap, this method's works of separation did worse than predicting no change. They are those of ideal, clean faces, and can be many times the measured ones, above all on diamond, SiC and nitrides.", "warnings": ["Nothing tests how far the two crystals would react in time, or whether this interface could be grown. Other faces, endings or oxygen contents can give very different values."], "substrate": {"formula": "Si2N2O", "space_group": "Cmc2_1", "lattice_lengths_A": [8.874, 5.489, 4.849], "face": "(110)", "cells_in_the_ending": 1, "outer_planes_before_relaxing": "SiN, O at 0.6 Å, N at 1.2 Å, Si₂ at 1.6 Å", "on_the_relaxed_bare_face": "each element's outermost atom lies at a depth of 0.0 Å for N, 0.4 Å for Si and 0.5 Å for O", "hse06_gap_eV": 6.65, "r2scan_rvv10_gap_without_spin_orbit_coupling_eV": 5.54, "spin_orbit_coupling_included": false, "bare_ionisation_energy_eV": 7.83, "bare_electron_affinity_eV": 1.18}, "film": {"formula": "Ti3Ge", "space_group": "I-4", "lattice_lengths_A": [10.184, 10.184, 5.129], "face": "(110)", "cells_in_the_ending": 1, "outer_planes_before_relaxing": "Ti₂, TiGe at 0.5 Å, Ge at 1.1 Å, Ti at 1.5 Å", "on_the_relaxed_bare_face": "each element's outermost atom lies at a depth of 0.0 Å for Ti and 0.1 Å for Ge", "note": "The lattice lengths are the unstrained crystal's, and the bare levels the strained film's.", "bare_work_function_eV": 3.78}, "fit": "2 cells of Ti₃Ge(110) on 3 of Si₂N₂O(110), with [001] along [1-10], in 75.9 Å² and 184 atoms; the film is strained by +1.7% and +1.0% in the plane and −0.7% along its normal", "values": {"electron_barrier_eV": 3.22, "hole_barrier_eV": 3.43, "work_of_separation_J_per_m2": 2.74, "shortest_distance_across_A": 1.91, "interface_dipole_eV": -0.61}, "standard_errors": {}, "definitions": {"electron_barrier_eV": "The substrate's conduction edge less the Fermi level.", "hole_barrier_eV": "The Fermi level less the substrate's valence edge.", "work_of_separation_J_per_m2": "The energy to part the interface into two relaxed slabs, with the film still strained.", "shortest_distance_across_A": "The shortest distance between an atom of the substrate and one of the film.", "interface_dipole_eV": "How far joining raises the film's levels against the substrate's, from where a common vacuum level puts them."}, "search": ["the learned potential PET-MAD, with D3's dispersion, relaxed 32 placings, and has a work of separation of 2.81 J/m² for this one", "Si₂N₂O ends, before relaxing and in one cell of its face, in SiN, O at 0.6 Å, N at 1.2 Å, Si₂ at 1.6 Å", "Ti₃Ge ends, before relaxing and in one cell of its face, in Ti₂, TiGe at 0.5 Å, Ge at 1.1 Å, Ti at 1.5 Å"], "other_endings": [], "bonding": "shortest distance across 1.91 Å (Ti–N, the film's atom first); contacts within 1.17 times their covalent radii and 0.7 Å of both atoms' shortest: Ti–N 5.3 per nm² at 1.91–2.54 Å, Ti–O 4.0 per nm² at 2.24–2.34 Å, Ge–Si 2.6 per nm² at 2.49–2.70 Å, Ti–Si 6.6 per nm² at 2.61–2.68 Å", "structure": {"cell_A": [[0.0, 5.217, 0.0], [-14.547, 0.0, 0.0], [0.0, 0.0, 44.8]], "symbols": "N Si O N Si Si N O Si N N Si O N Si Si N O Si N N Si O N Si Si N O Si N N Si O N Si Si N O Si N N Si O N Si Si N O Si N N Si O N Si Si N O Si N N Si O N Si Si N O Si N N Si O N Si Si N O Si N N Si O N Si Si N O Si N N Si O N Si Si N O Si N N Si O N Si Si N O Si N N Si O N Si Si N O Si N Ti Ti Ge Ti Ge Ti Ti Ti Ti Ti Ti Ge Ti Ge Ti Ti Ti Ti Ge Ti Ge Ti Ti Ti Ti Ti Ti Ge Ti Ge Ti Ti Ti Ti Ge Ti Ge Ti Ti Ti Ti Ti Ti Ge Ti Ge Ti Ti Ti Ti Ge Ti Ge Ti Ti Ti Ti Ti Ti Ge Ti Ge Ti Ti", "substrate_atoms": 120, "positions_from_the_learned_potential_A": [[-8.97, 2.26, 6.85], [-7.47, 2.62, 7.27], [-6.88, 4.1, 7.38], [-6.52, 1.46, 8.01], [-4.82, 1.68, 8.25], [-7.27, 0.01, 8.53], [-8.95, 0.19, 8.82], [-9.48, 2.77, 9.48], [-4.85, 4.31, 9.93], [-6.53, 4.71, 9.99], [-8.95, 4.51, 11.47], [-7.28, 4.88, 11.54], [-7.02, 1.17, 12.07], [-6.52, 3.77, 12.63], [-4.85, 4.01, 12.94], [-7.27, 2.33, 13.18], [-8.95, 2.56, 13.5], [-9.44, 5.16, 14.06], [-4.85, 1.45, 14.59], [-6.52, 1.84, 14.66], [-8.95, 1.61, 16.13], [-7.27, 1.99, 16.2], [-7.02, 3.5, 16.73], [-6.52, 0.89, 17.3], [-4.85, 1.12, 17.61], [-7.27, 4.66, 17.85], [-8.95, 4.89, 18.17], [-9.44, 2.27, 18.73], [-4.85, 3.78, 19.25], [-6.53, 4.14, 19.32], [-8.95, 3.97, 20.81], [-7.27, 4.37, 20.84], [-7.1, 0.73, 21.2], [-6.52, 3.3, 22.0], [-4.82, 3.44, 22.26], [-7.25, 1.79, 22.43], [-8.92, 2.04, 22.8], [-9.42, 4.58, 23.5], [-4.84, 0.87, 23.87], [-6.51, 1.06, 23.76], [-4.12, 2.26, 6.85], [-2.62, 2.62, 7.27], [-2.03, 4.1, 7.38], [-1.67, 1.46, 8.01], [-14.52, 1.68, 8.25], [-2.42, 0.01, 8.53], [-4.1, 0.19, 8.82], [-4.63, 2.77, 9.48], [-0.0, 4.31, 9.93], [-1.68, 4.71, 9.99], [-4.1, 4.51, 11.47], [-2.43, 4.88, 11.54], [-2.17, 1.17, 12.07], [-1.68, 3.77, 12.63], [-0.0, 4.01, 12.94], [-2.43, 2.33, 13.18], [-4.1, 2.56, 13.5], [-4.59, 5.16, 14.06], [-0.0, 1.45, 14.59], [-1.68, 1.84, 14.66], [-4.1, 1.61, 16.13], [-2.43, 1.99, 16.2], [-2.17, 3.5, 16.73], [-1.68, 0.89, 17.3], [-0.0, 1.12, 17.61], [-2.43, 4.66, 17.85], [-4.1, 4.89, 18.17], [-4.59, 2.27, 18.73], [-0.0, 3.78, 19.25], [-1.68, 4.14, 19.31], [-4.1, 3.96, 20.8], [-2.43, 4.36, 20.82], [-2.22, 0.71, 21.2], [-1.69, 3.29, 21.96], [-0.02, 3.46, 22.28], [-2.42, 1.77, 22.4], [-4.1, 1.97, 22.77], [-4.39, 4.52, 23.47], [-0.01, 0.86, 24.11], [-1.67, 1.2, 23.78], [-13.82, 2.26, 6.85], [-12.32, 2.62, 7.27], [-11.73, 4.1, 7.38], [-11.37, 1.46, 8.01], [-9.67, 1.68, 8.25], [-12.12, 0.01, 8.53], [-13.8, 0.19, 8.82], [-14.33, 2.77, 9.48], [-9.7, 4.31, 9.93], [-11.38, 4.71, 9.99], [-13.8, 4.51, 11.47], [-12.13, 4.88, 11.54], [-11.87, 1.17, 12.07], [-11.37, 3.77, 12.63], [-9.7, 4.01, 12.94], [-12.12, 2.33, 13.18], [-13.8, 2.56, 13.5], [-14.29, 5.16, 14.06], [-9.7, 1.45, 14.59], [-11.37, 1.84, 14.66], [-13.8, 1.61, 16.13], [-12.12, 1.99, 16.2], [-11.87, 3.5, 16.73], [-11.37, 0.89, 17.3], [-9.7, 1.12, 17.61], [-12.12, 4.66, 17.85], [-13.8, 4.89, 18.17], [-14.29, 2.27, 18.73], [-9.7, 3.79, 19.26], [-11.37, 4.18, 19.33], [-13.81, 3.93, 20.81], [-12.15, 4.38, 20.86], [-12.03, 0.72, 21.32], [-11.39, 3.31, 21.98], [-9.7, 3.47, 22.26], [-12.15, 1.83, 22.5], [-13.8, 2.08, 23.01], [-14.21, 4.55, 23.5], [-9.68, 0.97, 23.91], [-11.33, 1.31, 23.86], [-7.07, 3.1, 37.95], [-4.48, 1.75, 37.95], [-4.9, 4.39, 37.86], [-9.6, 1.69, 37.53], [-9.24, 4.28, 37.28], [-6.96, 0.66, 36.71], [-3.92, 0.43, 35.62], [-5.44, 2.78, 35.54], [-8.21, 2.8, 35.21], [-9.72, 0.44, 35.12], [-6.64, 0.6, 33.97], [-4.44, 4.19, 33.55], [-4.03, 1.6, 33.02], [-8.66, 4.45, 33.02], [-9.21, 1.8, 32.63], [-6.58, 2.99, 32.5], [-7.05, 0.38, 31.07], [-4.42, 4.43, 30.94], [-4.98, 1.83, 30.56], [-9.61, 4.24, 30.55], [-9.22, 1.6, 30.04], [-7.01, 3.16, 29.63], [-3.84, 3.11, 28.38], [-5.51, 0.17, 28.38], [-8.24, 0.04, 28.2], [-9.98, 3.1, 28.06], [-6.82, 3.19, 26.9], [-4.61, 1.66, 26.36], [-4.26, 4.31, 25.8], [-9.03, 1.58, 26.23], [-9.31, 4.18, 25.68], [-6.8, 0.45, 25.61], [-14.35, 0.49, 37.95], [-11.75, 4.36, 37.95], [-12.17, 1.78, 37.86], [-2.32, 4.3, 37.53], [-1.97, 1.67, 37.28], [-14.23, 3.27, 36.71], [-11.19, 3.04, 35.62], [-12.71, 0.17, 35.54], [-0.94, 0.2, 35.21], [-2.45, 3.05, 35.12], [-13.91, 3.21, 33.97], [-11.71, 1.58, 33.55], [-11.3, 4.21, 33.02], [-1.38, 1.84, 33.02], [-1.94, 4.41, 32.63], [-13.85, 0.38, 32.5], [-14.32, 2.99, 31.07], [-11.7, 1.82, 30.94], [-12.25, 4.44, 30.56], [-2.33, 1.63, 30.55], [-1.93, 4.22, 30.05], [-14.27, 0.59, 29.61], [-11.15, 0.47, 28.35], [-12.81, 2.83, 28.4], [-0.94, 2.73, 28.19], [-2.65, 0.48, 28.04], [-14.11, 0.64, 26.79], [-11.9, 4.26, 26.34], [-11.65, 1.72, 25.74], [-1.69, 4.24, 26.19], [-2.06, 1.69, 25.59], [-14.03, 3.2, 25.32]], "relaxed_positions_A": [[-8.97, 2.26, 6.85], [-7.47, 2.62, 7.27], [-6.88, 4.1, 7.38], [-6.52, 1.46, 8.01], [-4.82, 1.68, 8.25], [-7.27, 0.01, 8.53], [-8.95, 0.19, 8.82], [-9.48, 2.77, 9.48], [-4.85, 4.31, 9.93], [-6.53, 4.71, 9.99], [-8.95, 4.51, 11.47], [-7.28, 4.88, 11.54], [-7.02, 1.17, 12.07], [-6.52, 3.77, 12.63], [-4.85, 4.01, 12.94], [-7.27, 2.33, 13.18], [-8.95, 2.56, 13.5], [-9.44, 5.16, 14.06], [-4.85, 1.45, 14.59], [-6.52, 1.84, 14.66], [-8.95, 1.61, 16.13], [-7.27, 1.99, 16.2], [-7.02, 3.5, 16.73], [-6.52, 0.89, 17.3], [-4.85, 1.12, 17.61], [-7.27, 4.66, 17.85], [-8.95, 4.89, 18.17], [-9.44, 2.27, 18.73], [-4.86, 3.78, 19.25], [-6.53, 4.14, 19.31], [-8.96, 3.98, 20.82], [-7.27, 4.37, 20.85], [-7.08, 0.73, 21.17], [-6.52, 3.29, 21.99], [-4.82, 3.41, 22.27], [-7.26, 1.77, 22.43], [-8.93, 2.01, 22.76], [-9.41, 4.57, 23.52], [-4.87, 0.83, 23.87], [-6.55, 1.04, 23.75], [-4.12, 2.26, 6.85], [-2.62, 2.62, 7.27], [-2.03, 4.1, 7.38], [-1.67, 1.46, 8.01], [-14.52, 1.68, 8.25], [-2.42, 0.01, 8.53], [-4.1, 0.19, 8.82], [-4.63, 2.77, 9.48], [-0.0, 4.31, 9.93], [-1.68, 4.71, 9.99], [-4.1, 4.51, 11.47], [-2.43, 4.88, 11.54], [-2.17, 1.17, 12.07], [-1.68, 3.77, 12.63], [-0.0, 4.01, 12.94], [-2.43, 2.33, 13.18], [-4.1, 2.56, 13.5], [-4.59, 5.16, 14.06], [-0.0, 1.45, 14.59], [-1.68, 1.84, 14.66], [-4.1, 1.61, 16.13], [-2.43, 1.99, 16.2], [-2.17, 3.5, 16.73], [-1.68, 0.89, 17.3], [-0.0, 1.12, 17.61], [-2.43, 4.66, 17.85], [-4.1, 4.89, 18.17], [-4.59, 2.27, 18.73], [-0.01, 3.78, 19.26], [-1.68, 4.14, 19.31], [-4.1, 3.95, 20.8], [-2.43, 4.35, 20.84], [-2.19, 0.68, 21.24], [-1.69, 3.26, 21.96], [-0.02, 3.45, 22.29], [-2.42, 1.76, 22.44], [-4.11, 1.93, 22.77], [-4.37, 4.48, 23.45], [-0.0, 0.84, 24.17], [-1.66, 1.22, 23.83], [-13.82, 2.26, 6.85], [-12.32, 2.62, 7.27], [-11.73, 4.1, 7.38], [-11.37, 1.46, 8.01], [-9.67, 1.68, 8.25], [-12.12, 0.01, 8.53], [-13.8, 0.19, 8.82], [-14.33, 2.77, 9.48], [-9.7, 4.31, 9.93], [-11.38, 4.71, 9.99], [-13.8, 4.51, 11.47], [-12.13, 4.88, 11.54], [-11.87, 1.17, 12.07], [-11.37, 3.77, 12.63], [-9.7, 4.01, 12.94], [-12.12, 2.33, 13.18], [-13.8, 2.56, 13.5], [-14.29, 5.16, 14.06], [-9.7, 1.45, 14.59], [-11.37, 1.84, 14.66], [-13.8, 1.61, 16.13], [-12.12, 1.99, 16.2], [-11.87, 3.5, 16.73], [-11.37, 0.89, 17.3], [-9.7, 1.12, 17.61], [-12.12, 4.66, 17.85], [-13.8, 4.89, 18.17], [-14.29, 2.27, 18.73], [-9.7, 3.79, 19.27], [-11.38, 4.19, 19.34], [-13.81, 3.92, 20.82], [-12.15, 4.39, 20.87], [-12.03, 0.73, 21.33], [-11.39, 3.31, 21.98], [-9.7, 3.47, 22.28], [-12.15, 1.84, 22.53], [-13.8, 2.08, 23.03], [-14.21, 4.55, 23.48], [-9.68, 0.99, 23.92], [-11.32, 1.34, 23.89], [-7.06, 3.12, 37.98], [-4.46, 1.76, 37.98], [-4.88, 4.4, 37.89], [-9.58, 1.71, 37.56], [-9.23, 4.29, 37.31], [-6.94, 0.68, 36.74], [-3.9, 0.44, 35.64], [-5.42, 2.79, 35.57], [-8.19, 2.82, 35.24], [-9.71, 0.46, 35.15], [-6.62, 0.62, 34.0], [-4.42, 4.2, 33.57], [-4.01, 1.62, 33.05], [-8.64, 4.46, 33.05], [-9.19, 1.81, 32.66], [-6.57, 3.0, 32.53], [-7.03, 0.39, 31.1], [-4.41, 4.44, 30.97], [-4.96, 1.84, 30.58], [-9.59, 4.25, 30.58], [-9.2, 1.62, 30.07], [-6.98, 3.2, 29.66], [-3.79, 3.14, 28.43], [-5.47, 0.21, 28.39], [-8.23, 0.06, 28.22], [-10.01, 3.09, 28.07], [-6.78, 3.24, 26.94], [-4.58, 1.72, 26.4], [-4.27, 4.36, 25.79], [-8.95, 1.65, 26.21], [-9.26, 4.28, 25.73], [-6.74, 0.47, 25.65], [-14.33, 0.51, 37.98], [-11.74, 4.37, 37.98], [-12.16, 1.79, 37.89], [-2.31, 4.31, 37.56], [-1.95, 1.68, 37.31], [-14.22, 3.29, 36.74], [-11.17, 3.05, 35.64], [-12.7, 0.18, 35.57], [-0.92, 0.21, 35.24], [-2.44, 3.07, 35.15], [-13.9, 3.23, 34.0], [-11.7, 1.59, 33.57], [-11.29, 4.22, 33.05], [-1.37, 1.86, 33.05], [-1.92, 4.42, 32.66], [-13.84, 0.39, 32.53], [-14.31, 3.0, 31.1], [-11.68, 1.83, 30.97], [-12.24, 4.45, 30.58], [-2.32, 1.64, 30.58], [-1.92, 4.23, 30.08], [-14.26, 0.6, 29.66], [-11.13, 0.48, 28.4], [-12.8, 2.79, 28.44], [-0.9, 2.7, 28.25], [-2.63, 0.51, 28.06], [-14.12, 0.65, 26.81], [-11.93, 4.25, 26.39], [-11.63, 1.68, 25.79], [-1.67, 4.24, 26.22], [-2.06, 1.72, 25.63], [-14.02, 3.21, 25.3]], "largest_force_eV_per_A": 0.045}, "run_times": ["structure search with the learned potential PET-MAD and D3 (184 atoms): 537 s on 16 vCPUs (AMD EPYC).", "r²SCAN+rVV10 potentials and edges of a bulk crystal in our DFT code (10 atoms): 12 s on 16 vCPUs (AMD EPYC).", "HSE06 band edges of a bulk crystal in our DFT code (10 atoms): 7 s on 16 vCPUs (AMD EPYC).", "r²SCAN+rVV10 relaxation of a slab in our DFT code, 3 runs (64 to 184 atoms): 84 to 797 s each on 16 vCPUs (AMD EPYC, Intel Xeon).", "r²SCAN+rVV10 single point of a slab in our DFT code, 3 runs (64 to 184 atoms): 44 to 262 s each on 16 vCPUs (AMD EPYC, Intel Xeon)."]}